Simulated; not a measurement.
{"material": "amorphous Si₅₄Mg₄₀Ti₆ oxynitride with 25% N", "family": "silicate, aluminate and oxynitride glasses", "design": {"Al": 0, "Mg": 40, "Sr": 0, "La": 0, "Y": 0, "Sc": 0, "Ta": 0, "Ti": 6, "nitrogen": 25}, "nominal_atomic_percent": {"Si": 22.29, "Mg": 16.51, "Ti": 2.48, "O": 44.04, "N": 14.68}, "method": "One small cell of this glass, which a learned potential quenched from the melt. r²SCAN in the DFT code relaxed the atoms without spin, in a cell whose volume the potential had set, and HSE06 was run on the result. A gap lies between a cell's highest filled and lowest empty levels at Γ, so tail and defect states count. The formation energy is from the elements' crystals and O₂ and N₂ molecules, with no correction. The quench is many orders of magnitude faster than any real melt's, and the glass has no hydrogen or pores, so a deposited film may be denser or lighter. This composition may crystallise, unmix or lose nitrogen when it is really melted.", "check_against_measurements": "None of these values has been checked against measurements.", "atoms_in_the_cell": {"Mg": 13, "N": 12, "O": 35, "Si": 18, "Ti": 2}, "shows_crystalline_order": false, "formation_energy_ev_per_atom": -2.413, "r2scan_gap_ev": 2.693, "hse06_gap_ev": 3.837, "relaxation": {"converged": true, "steps": 7, "energy_change_ev": -0.128, "largest_force_left_ev_per_angstrom": 0.043}, "structure_from_the_learned_potential": {"cubic_cell_side_angstrom": 9.939, "positions_angstrom": {"Mg": [[5.548, 0.618, 8.418], [7.609, 3.192, 7.175], [1.196, 3.207, 6.502], [1.598, 1.176, 3.645], [8.363, 4.976, 0.417], [2.857, 6.145, 6.922], [0.486, 1.938, 1.168], [4.327, 2.47, 5.91], [8.633, 9.638, 1.573], [3.66, 1.652, 0.816], [9.795, 7.954, 8.591], [5.484, 4.669, 9.9], [6.567, 7.214, 9.116]], "N": [[2.706, 7.71, 1.267], [6.725, 5.96, 3.598], [6.855, 3.304, 1.833], [4.601, 5.923, 5.647], [9.91, 1.628, 5.647], [2.881, 9.714, 4.405], [7.699, 0.935, 3.615], [3.439, 4.966, 0.451], [2.266, 5.25, 2.981], [3.629, 9.741, 9.417], [7.845, 3.338, 4.652], [7.434, 8.347, 2.551]], "O": [[2.585, 3.28, 5.057], [0.714, 8.946, 5.661], [4.18, 0.03, 2.04], [4.942, 1.579, 4.146], [2.151, 6.968, 5.031], [5.438, 5.847, 8.28], [7.663, 8.953, 5.491], [0.594, 4.755, 9.668], [2.983, 8.486, 6.937], [0.048, 2.322, 3.086], [8.487, 1.404, 0.547], [1.03, 0.078, 1.974], [4.653, 4.099, 3.639], [8.652, 6.271, 8.812], [7.429, 3.577, 9.244], [5.616, 3.619, 6.815], [7.276, 5.515, 6.389], [0.988, 6.577, 7.687], [4.58, 6.484, 2.651], [5.698, 1.725, 0.055], [5.509, 9.015, 4.16], [7.076, 1.217, 7.119], [9.113, 9.536, 7.545], [9.551, 4.162, 7.23], [6.82, 6.054, 0.872], [2.425, 4.253, 7.854], [1.52, 0.595, 7.652], [2.024, 2.591, 0.041], [0.701, 7.496, 2.903], [9.912, 8.363, 0.5], [9.858, 5.573, 4.483], [5.409, 7.962, 0.792], [6.634, 8.83, 8.055], [2.818, 2.445, 2.58], [4.069, 1.002, 7.137]], "Si": [[0.329, 0.291, 6.559], [1.204, 6.287, 3.849], [7.541, 9.617, 6.973], [8.927, 2.002, 4.286], [2.994, 3.739, 3.524], [6.405, 7.054, 2.134], [2.275, 8.567, 5.419], [4.003, 8.794, 0.821], [5.679, 5.257, 6.778], [7.134, 9.266, 3.946], [2.211, 4.14, 9.495], [7.156, 2.38, 0.442], [5.11, 5.666, 4.074], [9.931, 5.394, 8.206], [1.156, 8.406, 1.618], [3.045, 9.908, 7.849], [3.178, 6.069, 1.707], [4.349, 0.1, 3.712]], "Ti": [[8.046, 5.221, 4.744], [6.489, 2.603, 3.454]]}}, "structure_relaxed_by_dft": {"cubic_cell_side_angstrom": 9.939, "positions_angstrom": {"Mg": [[5.561, 0.648, 8.43], [7.608, 3.174, 7.117], [1.174, 3.244, 6.463], [1.587, 1.204, 3.659], [8.354, 4.948, 0.446], [2.839, 6.161, 6.92], [0.479, 1.903, 1.151], [4.321, 2.453, 5.894], [8.586, 9.637, 1.585], [3.66, 1.663, 0.831], [9.793, 7.946, 8.585], [5.472, 4.639, 9.857], [6.559, 7.19, 9.101]], "N": [[2.692, 7.708, 1.277], [6.741, 5.936, 3.628], [6.998, 3.283, 1.861], [4.587, 5.912, 5.649], [0.026, 1.615, 5.597], [2.876, 9.744, 4.407], [7.706, 0.943, 3.614], [3.436, 4.95, 0.442], [2.283, 5.262, 2.977], [3.642, 9.747, 9.42], [7.881, 3.337, 4.703], [7.399, 8.341, 2.582]], "O": [[2.581, 3.279, 5.037], [0.722, 8.93, 5.684], [4.19, 0.027, 2.037], [4.946, 1.602, 4.108], [2.156, 6.986, 5.031], [5.434, 5.826, 8.266], [7.671, 8.953, 5.51], [0.578, 4.743, 9.677], [2.997, 8.485, 6.936], [0.052, 2.353, 3.056], [8.463, 1.369, 0.51], [1.002, 0.067, 2.006], [4.656, 4.099, 3.618], [8.634, 6.26, 8.816], [7.414, 3.58, 9.239], [5.61, 3.614, 6.796], [7.264, 5.519, 6.369], [0.975, 6.554, 7.705], [4.62, 6.481, 2.635], [5.666, 1.806, 0.065], [5.502, 9.055, 4.208], [7.07, 1.215, 7.118], [9.12, 9.555, 7.56], [9.535, 4.148, 7.243], [6.806, 6.028, 0.884], [2.419, 4.247, 7.85], [1.534, 0.599, 7.636], [2.017, 2.578, 0.021], [0.657, 7.48, 2.901], [9.9, 8.346, 0.505], [9.901, 5.546, 4.52], [5.397, 7.961, 0.773], [6.663, 8.843, 8.093], [2.819, 2.454, 2.561], [4.08, 1.008, 7.155]], "Si": [[0.331, 0.293, 6.555], [1.215, 6.295, 3.852], [7.546, 9.624, 6.987], [8.939, 2.01, 4.258], [2.998, 3.733, 3.516], [6.396, 7.028, 2.144], [2.287, 8.585, 5.417], [3.994, 8.793, 0.824], [5.668, 5.246, 6.764], [7.12, 9.285, 3.972], [2.193, 4.129, 9.483], [7.166, 2.386, 0.437], [5.107, 5.657, 4.085], [9.904, 5.386, 8.211], [1.133, 8.406, 1.63], [3.057, 9.911, 7.85], [3.186, 6.065, 1.691], [4.351, 0.122, 3.714]], "Ti": [[8.074, 5.225, 4.758], [6.505, 2.669, 3.468]]}}, "run_times": ["a learned potential's quench at 7 K/ps in LAMMPS, 4 melts to a run, 4 runs (395 to 397 atoms): 3,878 to 3,921 s each on 4 vCPUs (AMD EPYC).", "a learned potential's quench of 6 small cells in LAMMPS (80 atoms): 218 s on 4 vCPUs (AMD EPYC).", "r²SCAN relaxation, 6 runs (80 to 82 atoms): 19 to 42 s each on 16 vCPUs (AMD EPYC, Intel Xeon).", "r²SCAN single point, 6 runs (80 to 82 atoms): 6 to 24 s each on 16 vCPUs (AMD EPYC, Intel Xeon).", "HSE06 single point, 6 runs (80 to 82 atoms): 14 to 31 s each on 16 vCPUs (AMD EPYC, Intel Xeon)."]}